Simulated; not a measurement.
{"series": "Adsorption of the compounds MCl5 on chlorinated monoclinic HfO₂(-111), with 2.3 terminal Cl and 6.9 bridging Cl per nm²", "what_changes": "the central atom M", "about": "These values are gathered from the members' own records, and the series may have further members that aren't given here. A pair of members is compared in the methods that have both. The methods disagree on it if two put it in opposite orders, each by more than any stated margin, and it's otherwise too close to tell if one is within that margin. Signs are counted likewise. A percentage is null where the mean size is within the margin. Agreement between methods doesn't show that they're right.", "quantities": [{"quantity": "adsorption energy, in eV", "methods_and_checks": ["Plane-wave PAW DFT, with one adsorbate in a periodic slab's cell. A learned potential proposed the poses, r²SCAN+rVV10 relaxed the best, and the other functionals took its lowest structure, which they relaxed again on metals and left as it was elsewhere, so another form may be lower in them. Each value is for the lowest structure found in which the adsorbate stays whole, counted from the clean slab and the free adsorbate, and is negative for binding. A member that reacted in every start, or in effect in its lowest structure, is missing. Reactions weren't searched for and no barrier was calculated, so a member with no remark on a lower product may be only metastable too. Members can also differ in their cell, as each one's coverage shows, and unlike surfaces in their slab's thickness and in how fully they're ended."], "members": [{"member": "MoCl5", "note": "0.8 per nm²; Mo bonded to the surface's Cl at 2.80 Å; its class is unchecked against measurements", "r²SCAN+rVV10": -0.58, "rev-vdW-DF2": -0.48, "RPBE-D3": -0.46, "HSE06-D3": -0.82, "ωB97M-V": -0.65}, {"member": "TaCl5", "note": "0.8 per nm²; Ta bonded to the surface's Cl at 2.77 Å; its class is unchecked against measurements", "r²SCAN+rVV10": -0.68, "rev-vdW-DF2": -0.57, "RPBE-D3": -0.53, "HSE06-D3": -0.94, "ωB97M-V": -0.8}, {"member": "WCl5", "note": "0.8 per nm²; W bonded to the surface's Cl at 2.71 Å; its class is unchecked against measurements", "r²SCAN+rVV10": -0.65, "rev-vdW-DF2": -0.54, "RPBE-D3": -0.52, "HSE06-D3": -0.93, "ωB97M-V": -0.75}], "agreement": {"margin": 0.05, "all methods": {"on_each_member's_sign": {"agree": 3, "disagree": 0}, "on_each_pair's_order": {"agree": 2, "disagree": 0, "too_close_to_tell": 1}}, "rev-vdW-DF2 against r²SCAN+rVV10": {"on_each_member's_sign": {"agree": 3, "disagree": 0}, "on_each_pair's_order": {"agree": 2, "disagree": 0, "too_close_to_tell": 1}, "mean_difference": 0.107, "mean_absolute_difference_as_percent_of_the_mean_size": 16.8, "mean_absolute_difference_in_changes_between_members_as_percent_of_their_mean_size": 10.0}, "RPBE-D3 against r²SCAN+rVV10": {"on_each_member's_sign": {"agree": 3, "disagree": 0}, "on_each_pair's_order": {"agree": 2, "disagree": 0, "too_close_to_tell": 1}, "mean_difference": 0.133, "mean_absolute_difference_as_percent_of_the_mean_size": 20.9, "mean_absolute_difference_in_changes_between_members_as_percent_of_their_mean_size": 30.0}, "HSE06-D3 against r²SCAN+rVV10": {"on_each_member's_sign": {"agree": 3, "disagree": 0}, "on_each_pair's_order": {"agree": 2, "disagree": 0, "too_close_to_tell": 1}, "mean_difference": -0.26, "mean_absolute_difference_as_percent_of_the_mean_size": 40.8, "mean_absolute_difference_in_changes_between_members_as_percent_of_their_mean_size": 40.0}, "ωB97M-V against r²SCAN+rVV10": {"on_each_member's_sign": {"agree": 3, "disagree": 0}, "on_each_pair's_order": {"agree": 2, "disagree": 0, "too_close_to_tell": 1}, "mean_difference": -0.0967, "mean_absolute_difference_as_percent_of_the_mean_size": 15.2, "mean_absolute_difference_in_changes_between_members_as_percent_of_their_mean_size": 50.0}}}]}